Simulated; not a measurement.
{"material": "YNi4B", "structure_type": "space group P6/mmm", "space_group": "P6/mmm (191)", "method": "Plane-wave PAW DFT, on a perfect, fully ordered crystal. r²SCAN, PBEsol and RPBE each relaxed it at 0 K within its space group, and searched its primitive cell for a lower electronic or magnetic state. Each keeps its own lattice. The main method is r²SCAN, whose lattice and moments any further method takes, with no such search. Spin–orbit coupling is left out unless it's named. The values are thermal means at 295 K over the interpolated bands' Fermi surface, of both spins. ρλ is the resistivity times the mean free path if every state has the same path, and at equal specularity and reflection a lower one usually means that walls and grain boundaries cost less. Its mean is that of the mean conductivity. The ballistic conductance is per area of the named plane. Sheets are counted in the double-zone scheme where the space group sticks bands together. A separate HSE06 run did search for a lower state, and the doubts give its result. These values have no lab check of their own.", "conventional_cell_by_method": {"r²SCAN": {"a_A": 4.9443, "c_A": 6.8858}, "PBEsol": {"a_A": 4.9119, "c_A": 6.8751}, "RPBE": {"a_A": 5.0333, "c_A": 7.0175}}, "primitive_cell_in_r²SCAN": {"vectors_A": [[4.9443, 0.0, 0.0], [-2.4721, 4.2819, 0.0], [0.0, 0.0, 6.8858]], "fractional_sites": [["Y", 0.0, 0.0, 0.0], ["Y", 0.0, 0.0, 0.5], ["Ni", 0.3333, 0.6667, 0.0], ["Ni", 0.6667, 0.3333, 0.0], ["Ni", 0.5, 0.0, 0.2917], ["Ni", 0.0, 0.5, 0.2917], ["Ni", 0.5, 0.5, 0.2917], ["Ni", 0.0, 0.5, 0.7083], ["Ni", 0.5, 0.0, 0.7083], ["Ni", 0.5, 0.5, 0.7083], ["B", 0.3333, 0.6667, 0.5], ["B", 0.6667, 0.3333, 0.5]]}, "doubts": ["Some of these results are doubtful; see the notes after them."], "by_method": {"r²SCAN": {"rho_lambda_1e-16_ohm_m2": {"along a": 24.6, "along c": 9.29, "mean": 15.9}, "ballistic_conductance_1e15_S_m2": {"(0001)": 0.628, "(10-10)": 0.332, "(11-20)": 0.335, "(10-11)": 0.479, "mean over all planes": 0.472}, "area_of_both_spins_per_A2": 19.2, "mean_speed_1e5_m_s": 4.32, "states_per_eV_and_atom": 0.364}, "PBEsol": {"rho_lambda_1e-16_ohm_m2": {"along a": 23.7, "along c": 9.03, "mean": 15.4}, "ballistic_conductance_1e15_S_m2": {"(0001)": 0.649, "(10-10)": 0.346, "(11-20)": 0.348, "(10-11)": 0.493, "mean over all planes": 0.488}, "area_of_both_spins_per_A2": 19.9, "mean_speed_1e5_m_s": 4.16, "states_per_eV_and_atom": 0.379}, "RPBE": {"rho_lambda_1e-16_ohm_m2": {"along a": 26.1, "along c": 9.77, "mean": 16.8}, "ballistic_conductance_1e15_S_m2": {"(0001)": 0.599, "(10-10)": 0.315, "(11-20)": 0.318, "(10-11)": 0.453, "mean over all planes": 0.448}, "area_of_both_spins_per_A2": 18.2, "mean_speed_1e5_m_s": 4.0, "states_per_eV_and_atom": 0.396}, "r²SCAN with spin–orbit coupling": {"rho_lambda_1e-16_ohm_m2": {"along a": 24.9, "along c": 9.26, "mean": 15.9}, "ballistic_conductance_1e15_S_m2": {"(0001)": 0.629, "(10-10)": 0.329, "(11-20)": 0.333, "(10-11)": 0.478, "mean over all planes": 0.471}, "area_of_both_spins_per_A2": 19.2, "mean_speed_1e5_m_s": 4.29, "states_per_eV_and_atom": 0.367}, "LAK": {"rho_lambda_1e-16_ohm_m2": {"along a": 24.3, "along c": 9.31, "mean": 15.8}, "ballistic_conductance_1e15_S_m2": {"(0001)": 0.627, "(10-10)": 0.334, "(11-20)": 0.338, "(10-11)": 0.481, "mean over all planes": 0.474}, "area_of_both_spins_per_A2": 19.3, "mean_speed_1e5_m_s": 4.33, "states_per_eV_and_atom": 0.363}, "TASK": {"rho_lambda_1e-16_ohm_m2": {"along a": 25.1, "along c": 9.26, "mean": 16.0}, "ballistic_conductance_1e15_S_m2": {"(0001)": 0.628, "(10-10)": 0.327, "(11-20)": 0.33, "(10-11)": 0.476, "mean over all planes": 0.47}, "area_of_both_spins_per_A2": 19.1, "mean_speed_1e5_m_s": 4.54, "states_per_eV_and_atom": 0.348}, "HSE06": {"rho_lambda_1e-16_ohm_m2": {"along a": 28.8, "along c": 9.65, "mean": 17.3}, "ballistic_conductance_1e15_S_m2": {"(0001)": 0.6, "(10-10)": 0.292, "(11-20)": 0.297, "(10-11)": 0.438, "mean over all planes": 0.433}, "area_of_both_spins_per_A2": 17.6, "mean_speed_1e5_m_s": 6.12, "states_per_eV_and_atom": 0.231}}, "mean_rho_lambda": {"range_across_methods_as_percent_of_their_mean": 12.0, "over_copper's_in_the_same_functional": {"r²SCAN": 2.42, "PBEsol": 2.36, "RPBE": 2.42, "r²SCAN with spin–orbit coupling": 2.42, "LAK": 2.4, "TASK": 2.43, "HSE06": 2.63}}, "sheets_in_r²SCAN_at_0_K_with_at_least_1_percent_of_the_area": [{"copies": 1, "form": "open", "percent_of_the_area": 47.0, "mean_speed_1e5_m_s": 4.21}, {"copies": 1, "form": "open", "percent_of_the_area": 44.0, "mean_speed_1e5_m_s": 4.48}, {"copies": 2, "form": "closed, around holes", "percent_of_the_area": 3.9, "mean_speed_1e5_m_s": 4.17}, {"copies": 6, "form": "closed, around electrons", "percent_of_the_area": 3.6, "mean_speed_1e5_m_s": 3.44}], "percent_of_the_projected_states_within_0.1_eV_of_the_Fermi_level_in_r²SCAN": {"Y s": 5, "Y d": 13, "Ni s": 6, "Ni p": 4, "Ni d": 61, "B s": 1, "B p": 10}, "notes_on_the_results": {"doubts": ["In HSE06 the program warned of a possible lower state, with a gap or unpaired spins, though true metals can get that warning too. A search of the primitive cell found one 21 meV an atom lower, with moments of up to 0.79 µB and a lower symmetry than the crystal's. All other HSE06 values here are of the higher state. In HSE06 the lower one's mean ρλ is 15.7e-16 Ω m², or 0.907 times the higher one's. Hybrids tend to overstate metals' magnetism, and no finer mesh was tried, so the real crystal may have no such state."]}, "run_times": ["r²SCAN relaxation of the crystal, with a search for lower electronic states, in the DFT code (12 atoms): 57 s on 32 vCPUs (AMD EPYC).", "PBEsol relaxation of the crystal, with a search for lower electronic states, in the DFT code (12 atoms): 34 s on 32 vCPUs (AMD EPYC).", "RPBE relaxation of the crystal, with a search for lower electronic states, in the DFT code (12 atoms): 103 s on 32 vCPUs (Intel Xeon).", "r²SCAN Fermi surface, in the DFT code (12 atoms): 52 s on 16 vCPUs (AMD EPYC 9755).", "PBEsol Fermi surface, in the DFT code (12 atoms): 28 s on 16 vCPUs (Intel Xeon Platinum 8488C).", "RPBE Fermi surface, in the DFT code (12 atoms): 20 s on 16 vCPUs (Intel Xeon 6975P-C).", "r²SCAN with spin–orbit coupling Fermi surface, in the DFT code (12 atoms): 161 s on 16 vCPUs (AMD EPYC 9755).", "LAK Fermi surface, in the DFT code (12 atoms): 37 s on 16 vCPUs (AMD EPYC 9755).", "TASK Fermi surface, in the DFT code (12 atoms): 36 s on 16 vCPUs (AMD EPYC 9755).", "HSE06 Fermi surface, in the DFT code (12 atoms): 161 s on 16 vCPUs (AMD EPYC 9755).", "HSE06 Fermi surface after a search for lower electronic states, in the DFT code (12 atoms): 3,245 s on 16 vCPUs (AMD EPYC)."]}